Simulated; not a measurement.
{"series": "On a face-centred cubic metal's (111) face with an adatom, a metal atom takes 2 acac", "what_changes": "the metal", "about": "These values are gathered from the members' own records, and the series may have further members that aren't given here. A pair of members is compared in the methods that have both. The methods disagree on it if two put it in opposite orders, each by more than any stated margin, and it's otherwise too close to tell if one is within that margin. Signs are counted likewise. A percentage is null where the mean size is within the margin. Agreement between methods doesn't show that they're right.", "quantities": [{"quantity": "the energy to take up the last ligand from its acid, in eV", "methods_and_checks": ["A model of a step in thermal atomic layer etching. Materials and reagents are varied systematically, so this pair needn't be a known or workable etch. Each value is the energy of its equation's right side less the left, so a large positive one is a very unfavourable step. What isn't in square brackets is a gas. Each gas is the one written molecule, though some would condense or form dimers, as those of Al and Ga do strongly. Plane-wave PAW DFT, with no zero-point terms. Learned potentials proposed the structures, r²SCAN+rVV10 converged them, and any other method is a single point on those. RPBE has no dispersion term, so can put a state that dispersion binds, as it does a large adsorbed molecule, far too high. This sort of step hasn't been checked against measurements on surfaces."], "members": [{"member": "Cu", "note": "[Cu with 1 acac] + Hacac → [Cu with 2 acac] + 0.5 H₂. acac is acetylacetonate. Its own record lists a doubt.", "r²SCAN+rVV10": -0.67, "rev-vdW-DF2": -0.22, "RPBE": 1.51}, {"member": "Ir", "note": "[Ir with 1 acac] + Hacac → [Ir with 2 acac] + 0.5 H₂. A ligand's carbon atoms bond to the terrace. acac is acetylacetonate.", "r²SCAN+rVV10": -1.63, "rev-vdW-DF2": -1.16, "RPBE": 1.13}, {"member": "Rh", "note": "[Rh with 1 acac] + Hacac → [Rh with 2 acac] + 0.5 H₂. A ligand's carbon atoms bond to the terrace. acac is acetylacetonate. Its own record lists a doubt.", "r²SCAN+rVV10": -2.38, "rev-vdW-DF2": -1.85, "RPBE": 0.53}], "agreement": {"margin": 0.03, "all methods but RPBE": {"on_each_member's_sign": {"agree": 3, "disagree": 0}, "on_each_pair's_order": {"agree": 3, "disagree": 0}}, "all methods": {"on_each_member's_sign": {"agree": 0, "disagree": 3}, "on_each_pair's_order": {"agree": 3, "disagree": 0}}, "rev-vdW-DF2 against r²SCAN+rVV10": {"on_each_member's_sign": {"agree": 3, "disagree": 0}, "on_each_pair's_order": {"agree": 3, "disagree": 0}, "mean_difference": 0.483, "mean_absolute_difference_as_percent_of_the_mean_size": 31.0, "mean_absolute_difference_in_changes_between_members_as_percent_of_their_mean_size": 4.7}, "RPBE against r²SCAN+rVV10": {"on_each_member's_sign": {"agree": 0, "disagree": 3}, "on_each_pair's_order": {"agree": 3, "disagree": 0}, "mean_difference": 2.62, "mean_absolute_difference_as_percent_of_the_mean_size": 167.7, "mean_absolute_difference_in_changes_between_members_as_percent_of_their_mean_size": 42.7}}}, {"quantity": "the energy for the atom to leave with its ligands, in eV", "methods_and_checks": ["A model of a step in thermal atomic layer etching. Materials and reagents are varied systematically, so this pair needn't be a known or workable etch. Each value is the energy of its equation's right side less the left, so a large positive one is a very unfavourable step. What isn't in square brackets is a gas. Each gas is the one written molecule, though some would condense or form dimers, as those of Al and Ga do strongly. Plane-wave PAW DFT, with no zero-point terms. Learned potentials proposed the structures, r²SCAN+rVV10 converged them, and any other method is a single point on those. RPBE has no dispersion term, so can put a state that dispersion binds, as it does a large adsorbed molecule, far too high. This sort of step hasn't been checked against measurements on surfaces."], "members": [{"member": "Cu", "note": "[Cu with 2 acac] → [flat surface] + Cu(acac)₂. Its own record lists a doubt.", "r²SCAN+rVV10": 1.95, "rev-vdW-DF2": 1.46, "RPBE": -1.07}, {"member": "Ir", "note": "[Ir with 2 acac] → [flat surface] + Ir(acac)₂. A ligand's carbon atoms bond to the terrace.", "r²SCAN+rVV10": 4.26, "rev-vdW-DF2": 3.64, "RPBE": 0.75}, {"member": "Rh", "note": "[Rh with 2 acac] → [flat surface] + Rh(acac)₂. A ligand's carbon atoms bond to the terrace. Its own record lists a doubt.", "r²SCAN+rVV10": 4.43, "rev-vdW-DF2": 3.67, "RPBE": -0.08}], "agreement": {"margin": 0.03, "all methods but RPBE": {"on_each_member's_sign": {"agree": 3, "disagree": 0}, "on_each_pair's_order": {"agree": 2, "disagree": 0, "too_close_to_tell": 1}}, "all methods": {"on_each_member's_sign": {"agree": 1, "disagree": 2}, "on_each_pair's_order": {"agree": 2, "disagree": 1}}, "rev-vdW-DF2 against r²SCAN+rVV10": {"on_each_member's_sign": {"agree": 3, "disagree": 0}, "on_each_pair's_order": {"agree": 2, "disagree": 0, "too_close_to_tell": 1}, "mean_difference": -0.623, "mean_absolute_difference_as_percent_of_the_mean_size": 17.6, "mean_absolute_difference_in_changes_between_members_as_percent_of_their_mean_size": 10.9}, "RPBE against r²SCAN+rVV10": {"on_each_member's_sign": {"agree": 1, "disagree": 2}, "on_each_pair's_order": {"agree": 2, "disagree": 1}, "mean_difference": -3.68, "mean_absolute_difference_as_percent_of_the_mean_size": 103.8, "mean_absolute_difference_in_changes_between_members_as_percent_of_their_mean_size": 60.1}}}, {"quantity": "the energy of the whole removal from this site, in eV", "methods_and_checks": ["A model of a step in thermal atomic layer etching. Materials and reagents are varied systematically, so this pair needn't be a known or workable etch. Each value is the energy of its equation's right side less the left, so a large positive one is a very unfavourable step. What isn't in square brackets is a gas. Each gas is the one written molecule, though some would condense or form dimers, as those of Al and Ga do strongly. Plane-wave PAW DFT, with no zero-point terms. Learned potentials proposed the structures, r²SCAN+rVV10 converged them, and any other method is a single point on those. RPBE has no dispersion term, so can put a state that dispersion binds, as it does a large adsorbed molecule, far too high. This sort of step hasn't been checked against measurements on surfaces."], "members": [{"member": "Cu", "note": "[surface] + 2 Hacac → [flat surface] + Cu(acac)₂ + H₂. Its own record lists a doubt.", "r²SCAN+rVV10": 0.07, "rev-vdW-DF2": 0.44, "RPBE": 0.47}, {"member": "Ir", "note": "[surface] + 2 Hacac → [flat surface] + Ir(acac)₂ + H₂.", "r²SCAN+rVV10": 0.61, "rev-vdW-DF2": 0.76, "RPBE": 0.81}, {"member": "Rh", "note": "[surface] + 2 Hacac → [flat surface] + Rh(acac)₂ + H₂. Its own record lists a doubt.", "r²SCAN+rVV10": 0.33, "rev-vdW-DF2": 0.42, "RPBE": 0.57}], "agreement": {"margin": 0.03, "all methods but RPBE": {"on_each_member's_sign": {"agree": 3, "disagree": 0}, "on_each_pair's_order": {"agree": 2, "disagree": 0, "too_close_to_tell": 1}}, "all methods": {"on_each_member's_sign": {"agree": 3, "disagree": 0}, "on_each_pair's_order": {"agree": 2, "disagree": 0, "too_close_to_tell": 1}}, "rev-vdW-DF2 against r²SCAN+rVV10": {"on_each_member's_sign": {"agree": 3, "disagree": 0}, "on_each_pair's_order": {"agree": 2, "disagree": 0, "too_close_to_tell": 1}, "mean_difference": 0.203, "mean_absolute_difference_as_percent_of_the_mean_size": 60.4, "mean_absolute_difference_in_changes_between_members_as_percent_of_their_mean_size": 51.9}, "RPBE against r²SCAN+rVV10": {"on_each_member's_sign": {"agree": 3, "disagree": 0}, "on_each_pair's_order": {"agree": 3, "disagree": 0}, "mean_difference": 0.28, "mean_absolute_difference_as_percent_of_the_mean_size": 83.2, "mean_absolute_difference_in_changes_between_members_as_percent_of_their_mean_size": 37.0}}}, {"quantity": "the energy of the whole removal from the bulk crystal, in eV", "methods_and_checks": ["A model of a step in thermal atomic layer etching. Materials and reagents are varied systematically, so this pair needn't be a known or workable etch. Each value is the energy of its equation's right side less the left, so a large positive one is a very unfavourable step. What isn't in square brackets is a gas. Each gas is the one written molecule, though some would condense or form dimers, as those of Al and Ga do strongly. Plane-wave PAW DFT, with no zero-point terms. Learned potentials proposed the structures, r²SCAN+rVV10 converged them, and any other method is a single point on those. RPBE has no dispersion term, so can put a state that dispersion binds, as it does a large adsorbed molecule, far too high. This sort of step hasn't been checked against measurements on surfaces."], "members": [{"member": "Cu", "note": "[Cu's share of the crystal] + 2 Hacac → Cu(acac)₂ + H₂. Its own record lists a doubt.", "r²SCAN+rVV10": 1.04, "rev-vdW-DF2": 1.27, "RPBE": 1.19}, {"member": "Ir", "note": "[Ir's share of the crystal] + 2 Hacac → Ir(acac)₂ + H₂.", "r²SCAN+rVV10": 2.75, "rev-vdW-DF2": 2.74, "RPBE": 2.6}, {"member": "Rh", "note": "[Rh's share of the crystal] + 2 Hacac → Rh(acac)₂ + H₂. Its own record lists a doubt.", "r²SCAN+rVV10": 1.92, "rev-vdW-DF2": 2.04, "RPBE": 1.87}], "agreement": {"margin": 0.03, "all methods but RPBE": {"on_each_member's_sign": {"agree": 3, "disagree": 0}, "on_each_pair's_order": {"agree": 3, "disagree": 0}}, "all methods": {"on_each_member's_sign": {"agree": 3, "disagree": 0}, "on_each_pair's_order": {"agree": 3, "disagree": 0}}, "rev-vdW-DF2 against r²SCAN+rVV10": {"on_each_member's_sign": {"agree": 3, "disagree": 0}, "on_each_pair's_order": {"agree": 3, "disagree": 0}, "mean_difference": 0.113, "mean_absolute_difference_as_percent_of_the_mean_size": 6.3, "mean_absolute_difference_in_changes_between_members_as_percent_of_their_mean_size": 14.0}, "RPBE against r²SCAN+rVV10": {"on_each_member's_sign": {"agree": 3, "disagree": 0}, "on_each_pair's_order": {"agree": 3, "disagree": 0}, "mean_difference": -0.0167, "mean_absolute_difference_as_percent_of_the_mean_size": 6.1, "mean_absolute_difference_in_changes_between_members_as_percent_of_their_mean_size": 17.5}}}]}